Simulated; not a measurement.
{"formula": "Y2MoSiO8", "space_group": "I-4", "property": "a calculation that gave no result", "of": {"calculation": "band gap's change with temperature"}, "method": {"name": "the non-adiabatic theory of Allen, Heine and Cardona, with r²SCAN's electrons and harmonic phonons from displaced atoms in a supercell", "program": "VASP 6.6.1, and our DFT code for the ground state and the response to a field"}, "notes": ["The remaining notes are on the crystal's structure and ground state.", "The gap in r²SCAN is typically 20 to 30% too narrow, by our tests."], "structure": {"cell": {"a": 5.032, "c": 11.001}, "sites": [["Y", "2a", 0, 0, 0], ["Y", "2c", 0, 0.5, 0.25], ["Mo", "2b", 0, 0, 0.5], ["Si", "2d", 0, 0.5, 0.75], ["O", "8g", 0.1493, 0.2674, 0.4195], ["O", "8g", 0.1564, 0.7283, 0.8323]], "relaxed_in": "r²SCAN", "starting_structure": "a guess, made by putting other elements into another crystal's structure, and relaxing or resizing it with learned potentials"}, "ground_state": {"method": "r²SCAN", "program": "our DFT code", "energy_above_hull_meV_per_atom": 0, "magnetic_order": "none"}, "notes_on_the_results": {"notes": ["In r²SCAN it has an imaginary phonon, of 7i meV, away from Γ, so there are no harmonic vibrations to average over. So soft a mode depends on the functional and the meshes, and needn't mean that the crystal distorts. That phonon's wave vector is (0.5, 0, 0.5), in the reciprocal axes of the cell that is given."]}, "run_times": {"this_calculation": ["Our DFT code, r²SCAN single point (12 atoms, 128 k-points): 8 s on 4 vCPUs (AMD EPYC).", "Our DFT code, r²SCAN DFPT permittivity and Born charges with their ground state (12 atoms, 128 k-points, further k-points of its own for the field's response): 8 s on 16 vCPUs (AMD EPYC).", "The learned potential PET-OMAD, relaxation, and quasi-harmonic phonons in supercells (12-atom unit cell): 2.1 min on 4 vCPUs (AMD EPYC).", "The learned potential PET-MAD, relaxation, and quasi-harmonic phonons in supercells (12-atom unit cell): 2.1 min on 4 vCPUs (AMD EPYC)."]}}